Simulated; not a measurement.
{"series": "Single impacts of Ar on bare α-quartz SiO₂(0001), closed by siloxane bridges, along the normal, aimed at point 1 of an evenly scattered sequence", "what_changes": "the impact's energy", "about": "These values are gathered from the members' own records, and the series may have further members that aren't given here. A pair of members is compared in the methods that have both. The methods disagree on it if two put it in opposite orders, each by more than any stated margin, and it's otherwise too close to tell if one is within that margin. Signs are counted likewise. A percentage is null where the mean size is within the margin. Agreement between methods doesn't show that they're right.", "quantities": [{"quantity": "the share of its energy that the projectile takes away, in %", "methods_and_checks": ["Each value is from one trajectory of a neutral atom into a slab at rest, by Born–Oppenheimer dynamics in VASP in the functional that is named. It hasn't been checked against measurements. The periodic cells are small, which can change what leaves and the damage. Such cells were tested against much larger ones with Ar, on a learned potential. Where either cell lost an atom off its top, both lost as many in about 70%. The counts of broken bonds differed by 28% of their mean. Bonds are judged by distance."], "members": [{"member": "25 eV", "note": "In r²SCAN: The Ar is still trapped at the end, and once relaxed lies 1.7 Å beneath the host's top, 2.63 Å from the nearest O. Nothing leaves within 534 fs. Once relaxed, the slab's remaining atoms are within 0.4 Å of their places, and no bond between them is broken or new. Its own record lists a doubt.", "r²SCAN": 0.0}, {"member": "50 eV", "note": "In r²SCAN: The Ar is still trapped at the end, and once relaxed lies 1.7 Å beneath the host's top, 2.63 Å from the nearest O. Nothing leaves within 555 fs. Once relaxed, the slab's remaining atoms are within 0.4 Å of their places, and no bond between them is broken or new. Its own record lists a doubt.", "r²SCAN": 0.0}]}, {"quantity": "the projectile's greatest depth beneath the host's highest atom, in Å", "methods_and_checks": ["Each value is from one trajectory of a neutral atom into a slab at rest, by Born–Oppenheimer dynamics in VASP in the functional that is named. It hasn't been checked against measurements."], "members": [{"member": "25 eV", "note": "Its own record lists a doubt.", "r²SCAN": 4.35}, {"member": "50 eV", "note": "Its own record lists a doubt.", "r²SCAN": 4.46}]}, {"quantity": "the greatest kinetic energy of any of the slab's atoms, in eV", "methods_and_checks": ["Each value is from one trajectory of a neutral atom into a slab at rest, by Born–Oppenheimer dynamics in VASP in the functional that is named. It hasn't been checked against measurements."], "members": [{"member": "25 eV", "note": "Its own record lists a doubt.", "r²SCAN": 3.05}, {"member": "50 eV", "note": "Its own record lists a doubt.", "r²SCAN": 11.71}]}, {"quantity": "the potential energy at the step with the greatest force on the projectile, in eV", "methods_and_checks": ["Single points in VASP on structures from one r²SCAN trajectory for each member, counted from the slab at rest and the projectile far away. All the methods share those structures, and what an impact leaves is partly chance, so their agreement doesn't make a jump between members a trend. No such energy has been checked against a measurement."], "members": [{"member": "25 eV", "note": "Its own record lists a doubt.", "r²SCAN": 7.48, "r²SCAN+rVV10": 7.31, "PBEsol": 7.02, "RPBE": 8.21}, {"member": "50 eV", "note": "Its own record lists a doubt.", "r²SCAN": 20.54, "r²SCAN+rVV10": 20.26, "PBEsol": 19.32, "RPBE": 21.23}], "agreement": {"margin": 0.2, "all methods": {"on_each_member's_sign": {"agree": 2, "disagree": 0}, "on_each_pair's_order": {"agree": 1, "disagree": 0}}, "r²SCAN+rVV10 against r²SCAN": {"on_each_member's_sign": {"agree": 2, "disagree": 0}, "on_each_pair's_order": {"agree": 1, "disagree": 0}, "mean_difference": -0.225, "mean_absolute_difference_as_percent_of_the_mean_size": 1.6, "mean_absolute_difference_in_changes_between_members_as_percent_of_their_mean_size": 0.8}, "PBEsol against r²SCAN": {"on_each_member's_sign": {"agree": 2, "disagree": 0}, "on_each_pair's_order": {"agree": 1, "disagree": 0}, "mean_difference": -0.84, "mean_absolute_difference_as_percent_of_the_mean_size": 6.0, "mean_absolute_difference_in_changes_between_members_as_percent_of_their_mean_size": 5.8}, "RPBE against r²SCAN": {"on_each_member's_sign": {"agree": 2, "disagree": 0}, "on_each_pair's_order": {"agree": 1, "disagree": 0}, "mean_difference": 0.71, "mean_absolute_difference_as_percent_of_the_mean_size": 5.1, "mean_absolute_difference_in_changes_between_members_as_percent_of_their_mean_size": 0.3}}}, {"quantity": "the lasting energy of the relaxed slab and of all that left it, in eV", "methods_and_checks": ["Single points in VASP on structures from one r²SCAN trajectory for each member, counted from the slab at rest and the projectile far away. All the methods share those structures, and what an impact leaves is partly chance, so their agreement doesn't make a jump between members a trend. No such energy has been checked against a measurement. The periodic cells are small, which can change what leaves and the damage. Such cells were tested against much larger ones with Ar, on a learned potential. Where either cell lost an atom off its top, both lost as many in about 70%. The counts of broken bonds differed by 28% of their mean. Bonds are judged by distance."], "members": [{"member": "25 eV", "note": "Its own record lists a doubt.", "r²SCAN": 2.15, "r²SCAN+rVV10": 1.95, "PBEsol": 2.05, "RPBE": 3.01}, {"member": "50 eV", "note": "Its own record lists a doubt.", "r²SCAN": 2.16, "r²SCAN+rVV10": 1.96, "PBEsol": 2.07, "RPBE": 3.03}], "agreement": {"margin": 0.3, "all methods": {"on_each_member's_sign": {"agree": 2, "disagree": 0}, "on_each_pair's_order": {"agree": 0, "disagree": 0, "too_close_to_tell": 1}}, "r²SCAN+rVV10 against r²SCAN": {"on_each_member's_sign": {"agree": 2, "disagree": 0}, "on_each_pair's_order": {"agree": 0, "disagree": 0, "too_close_to_tell": 1}, "mean_difference": -0.2, "mean_absolute_difference_as_percent_of_the_mean_size": 9.3, "mean_absolute_difference_in_changes_between_members_as_percent_of_their_mean_size": null}, "PBEsol against r²SCAN": {"on_each_member's_sign": {"agree": 2, "disagree": 0}, "on_each_pair's_order": {"agree": 0, "disagree": 0, "too_close_to_tell": 1}, "mean_difference": -0.095, "mean_absolute_difference_as_percent_of_the_mean_size": 4.4, "mean_absolute_difference_in_changes_between_members_as_percent_of_their_mean_size": null}, "RPBE against r²SCAN": {"on_each_member's_sign": {"agree": 2, "disagree": 0}, "on_each_pair's_order": {"agree": 0, "disagree": 0, "too_close_to_tell": 1}, "mean_difference": 0.865, "mean_absolute_difference_as_percent_of_the_mean_size": 40.1, "mean_absolute_difference_in_changes_between_members_as_percent_of_their_mean_size": null}}}]}